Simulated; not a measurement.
{"formula": "Li2RaGeS4", "space_group": "I-42m", "property": "Bader charges", "method": {"name": "r²SCAN, with Bader's analysis of the density", "program": "our DFT code", "known_error": "In our tests on over 100 crystals, our DFT code's and VASP's mean charges of an element differed by 0.01 e in the median, and by about 0.3 e at most, in perchlorates, where our DFT code's match a calculation with all the electrons."}, "notes": ["A Bader charge is not an oxidation state: in a salt it's usually smaller, and in an alloy it also counts how the atoms share the space.", "Our own script averages the atoms' charges, and gives any maximum of the density on a bond between two like atoms of a non-metal or metalloid to those atoms.", "The values leave out spin–orbit coupling.", "The remaining notes are on the crystal's structure and ground state.", "Nearly all the compounds of Ra from which the hull is built are copies of like elements' compounds, so a missing competing phase is likelier than usual.", "The gap in r²SCAN is typically 20 to 30% too narrow, by our tests."], "structure": {"cell": {"a": 6.721, "c": 8.357}, "sites": [["Li", "4d", 0, 0.5, 0.25], ["Ra", "2a", 0, 0, 0], ["Ge", "2b", 0, 0, 0.5], ["S", "8i", 0.1891, 0.1891, 0.3436]], "relaxed_in": "r²SCAN", "starting_structure": "a guess, made by putting other elements into another crystal's structure, with its cell estimated from like compounds, by learned potentials and a fit to DFT's volumes"}, "values": {"mean_charges_e": {"Li": 0.9, "Ra": 1.54, "Ge": 1.46, "S": -1.2}, "mean_basin_volumes_Å3": {"Li": 4.2, "Ra": 30.1, "Ge": 12.6, "S": 34.4}}, "ground_state": {"method": "r²SCAN", "program": "our DFT code", "energy_above_hull_meV_per_atom": 0, "magnetic_order": "none"}, "run_times": {"this_property": ["Our DFT code, r²SCAN single point with Bader charges (8 atoms, 192 k-points): 21 s on 4 vCPUs (Intel Xeon)."]}}